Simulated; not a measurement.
{"solid": "Zr2P", "about": "A crystal that was calculated as a possible film or rival in conductors' atomic layer deposition. It may be unstable, or no solid at these temperatures. It was relaxed from a database's structure, with no shaking. No other forms were searched, so this needn't be the lowest or the usual one.", "method": "Plane-wave PAW DFT, with no Hubbard U or spin–orbit coupling. rev-vdW-DF2 made the structures, and the other functionals are single points on those. Each energy had a search for lower electronic states, and is extrapolated to no smearing. optB88-vdW is close kin to rev-vdW-DF2, so their agreement shows little, and RPBE has no dispersion, which leaves layered and molecular crystals strained or unbound. Every functional's thermal terms come from rev-vdW-DF2's harmonic phonons (by phonopy), at a fixed volume, with no electronic, magnetic or configurational entropy. Melting, sublimation and other changes of phase are ignored.", "lab_check": "This sort of solid hasn't been checked against measurements here.", "formation_in_eV_an_atom": {"from": "solid Zr and black phosphorus", "static_energy": {"rev-vdW-DF2": -1.132, "r²SCAN+rVV10": -1.221, "optB88-vdW": -1.106, "RPBE": -1.088}, "agreement_on_that": "The methods agree on the sign, and range over 0.13 eV an atom, or 12% of their mean.", "enthalpy_at_298_K": {"rev-vdW-DF2": -1.131, "r²SCAN+rVV10": -1.22, "optB88-vdW": -1.105, "RPBE": -1.088}, "free_energy_at_200_°C": {"rev-vdW-DF2": -1.104, "r²SCAN+rVV10": -1.193, "optB88-vdW": -1.078, "RPBE": -1.061}, "free_energy_at_300_°C": {"rev-vdW-DF2": -1.099, "r²SCAN+rVV10": -1.188, "optB88-vdW": -1.072, "RPBE": -1.055}, "free_energy_at_400_°C": {"rev-vdW-DF2": -1.093, "r²SCAN+rVV10": -1.182, "optB88-vdW": -1.067, "RPBE": -1.049}}, "in_rev-vdW-DF2": {"space_group": "Cmmm (65)", "volume_in_Å³_an_atom": 18.78, "shortest_distances_in_Å": {"P–Zr": 2.589, "Zr–Zr": 3.03}, "structure": {"cell": {"a_Å": 17.539, "b_Å": 17.539, "c_Å": 3.616, "alpha": 90.0, "beta": 90.0, "gamma": 114.227}, "fractional_positions": "Zr 0.4618 0.6986 0.0000; Zr 0.5382 0.3014 0.0000; Zr 0.2503 0.2503 0.5000; Zr 0.7497 0.7497 0.5000; Zr 0.1066 0.1066 0.0000; Zr 0.8934 0.8934 0.0000; Zr 0.3844 0.3844 0.0000; Zr 0.6156 0.6156 0.0000; Zr 0.9421 0.0579 0.5000; Zr 0.0579 0.9421 0.5000; Zr 0.6919 0.3081 0.5000; Zr 0.3081 0.6919 0.5000; Zr 0.5520 0.4480 0.5000; Zr 0.4480 0.5520 0.5000; Zr 0.7782 0.2218 0.0000; Zr 0.2218 0.7782 0.0000; Zr 0.0000 0.5000 0.0000; Zr 0.5000 0.0000 0.0000; Zr 0.3014 0.5382 0.0000; Zr 0.6986 0.4618 0.0000; Zr 0.7892 0.0321 0.0000; Zr 0.2108 0.9679 0.0000; Zr 0.0321 0.7892 0.0000; Zr 0.9679 0.2108 0.0000; Zr 0.6694 0.8344 0.0000; Zr 0.3306 0.1656 0.0000; Zr 0.8344 0.6694 0.0000; Zr 0.1656 0.3306 0.0000; Zr 0.4807 0.1420 0.5000; Zr 0.5193 0.8580 0.5000; Zr 0.1420 0.4807 0.5000; Zr 0.8580 0.5193 0.5000; Zr 0.6537 0.0864 0.5000; Zr 0.3463 0.9136 0.5000; Zr 0.0864 0.6537 0.5000; Zr 0.9136 0.3463 0.5000; P 0.1560 0.8440 0.5000; P 0.8440 0.1560 0.5000; P 0.6075 0.1784 0.0000; P 0.3925 0.8216 0.0000; P 0.1784 0.6075 0.0000; P 0.8216 0.3925 0.0000; P 0.6274 0.9611 0.0000; P 0.3726 0.0389 0.0000; P 0.9611 0.6274 0.0000; P 0.0389 0.3726 0.0000; P 0.5807 0.7182 0.5000; P 0.4193 0.2818 0.5000; P 0.7182 0.5807 0.5000; P 0.2818 0.4193 0.5000; P 0.7920 0.9187 0.5000; P 0.2080 0.0813 0.5000; P 0.9187 0.7920 0.5000; P 0.0813 0.2080 0.5000"}, "phonons": {"atoms_in_the_supercell": 162, "highest_in_cm⁻¹_with_no_LO–TO_splitting": 401, "zero_point_energy_in_eV_an_atom": 0.038, "entropy_at_298_K_in_J/K_a_mole_of_formula_units": 85.8}}, "run_times": ["rev-vdW-DF2 relaxation of a crystal (54 atoms): 46 s on 16 vCPUs (AMD EPYC).", "rev-vdW-DF2 single point, with a search for lower electronic states (54 atoms): 119 s on 16 vCPUs (AMD EPYC).", "r²SCAN+rVV10 single point, with a search for lower electronic states (54 atoms): 391 s on 16 vCPUs (Intel Xeon).", "optB88-vdW single point, with a search for lower electronic states (54 atoms): 218 s on 16 vCPUs (AMD EPYC).", "RPBE single point, with a search for lower electronic states (54 atoms): 305 s on 16 vCPUs (Intel Xeon).", "rev-vdW-DF2 forces for phonopy's finite displacements, in the DFT code (162 atoms): 6,751 s on 16 vCPUs (AMD EPYC)."]}